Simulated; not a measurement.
{"formula": "La2MnRh3Ge4", "space_group": "P-4m2", "property": "plasma frequency and Fermi velocity", "method": {"name": "r²SCAN", "program": "The DFT code and BoltzTraP2 26.3.1", "known_error": "In our tests on 28 metals, its plasma frequencies missed the measured ones by 13% in the median and were mostly too high, most of all in the magnets Fe and FeSn, at 1.7 and 2.6 times the measured."}, "notes": ["BoltzTraP2 interpolated the bands from 684 irreducible k-points. The sums over the Fermi surface are at 300 K, without spin–orbit coupling, averaged over magnetic domains. The plasma frequency is Drude's, unscreened. All electrons are taken to have one mean free path λ, which isn't calculated. Correlations that make electrons heavier are left out.", "These are the figures of the magnetic order that is given, and can change much with that order.", "The remaining notes are on the crystal's structure and ground state.", "r²SCAN can give a metal moments that are too large, or that the real one lacks, and can choose the wrong order."], "caution": "The crystal's structure or ground state is in some doubt; see the notes after the results.", "structure": {"cell": {"a": 4.182, "c": 10.756}, "sites": [["La", "2g", 0, 0.5, 0.252], ["Mn", "1a", 0, 0, 0], ["Rh", "1b", 0.5, 0.5, 0], ["Rh", "1c", 0.5, 0.5, 0.5], ["Rh", "1d", 0, 0, 0.5], ["Ge", "2g", 0, 0.5, 0.621], ["Ge", "2g", 0, 0.5, 0.87]], "relaxed_in": "r²SCAN", "starting_structure": "a guess, made by putting other elements into another crystal's structure, and relaxing or resizing it with learned potentials"}, "values": {"plasma_frequency_eV": 2.36, "rms_fermi_velocity_1e5_m_per_s": 2.89, "resistivity_times_mean_free_path_1e-16_ohm_m2": 27.5, "lowest_plasma_frequency_eV": 2.15, "highest_plasma_frequency_eV": 2.73, "resistivity_times_mean_free_path_along_best_axis_1e-16_ohm_m2": 23.7, "resistivity_times_mean_free_path_along_worst_axis_1e-16_ohm_m2": 29.9}, "ground_state": {"method": "r²SCAN", "program": "dft", "energy_above_hull_meV_per_atom": 4, "magnetic_order": "antiferromagnetic"}, "notes_on_the_results": {"notes": ["The plasma frequency is 2.15 eV in the ab plane and 2.73 along c, with a root mean square of 2.36. On their own k-mesh, these sums have 0.48 states per eV and atom at the Fermi level.", "The resistivity times λ is 29.9 × 10⁻¹⁶ Ω m² in the ab plane and 23.7 along c, with a harmonic mean of 27.5.", "The remaining notes are on the crystal's structure and ground state.", "In its magnetic order, a distortion shifts atoms by up to 0.01 Å, which is averaged out in the structure that is given."]}, "run_times": {"this_property": ["r²SCAN single point with band energies, 8 runs (20 atoms, 240 k-points, spin-polarised): from 69 s (bands at 45 k-points) to 5.4 min (bands at 320 k-points) on 16 vCPUs (AMD EPYC), summing to 28 min.", "BoltzTraP2, band interpolation and Boltzmann transport, 4 runs (20 atoms, 16 bands): from 4 s (45 irreducible k-points) to 7 s (684 irreducible k-points) on 4 vCPUs (Intel Xeon), summing to 19 s.", "Together these used 7.5 vCPU-hours."]}}